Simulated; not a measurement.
{"series": "Pairs of C on a site of O with a defect on a site of Zr in polar Hf0.5Zr0.5O2 with its cations ordered, at the charge +1", "what_changes": "the partner", "about": "These values are gathered from the members' own records, and the series may have further members that aren't given here. A pair of members is compared in the methods that have both. The methods disagree on it if two put it in opposite orders, each by more than any stated margin, and it's otherwise too close to tell if one is within that margin. Signs are counted likewise. A percentage is null where the mean size is within the margin. Agreement between methods doesn't show that they're right.", "quantities": [{"quantity": "the relaxation volume with the Fermi level tied to the conduction band's edge, in Å³", "methods_and_checks": ["Plane-wave PAW DFT, from supercells' stresses, with each method on its own lattice. Against measurements, and as a share of their mean size, HSE06 missed the volumes of 12 dopants in Si, Ge, GaAs and diamond by 20% on average, the pressure shifts of 16 levels in Si, Ge, GaAs and InP by 19%, and the traceless dipoles of 6 defects in Si and diamond by 26%, with every clear sign right. Most of those levels' shifts are largely the band's own. No other host was checked, and so no oxide or nitride."], "members": [{"member": "La on a site of Zr", "HSE06": 18.7, "DD-r²SCAN": 18.1, "r²SCAN": 18.1}, {"member": "Y on a site of Zr", "HSE06": 11.6, "DD-r²SCAN": 11.8, "r²SCAN": 11.9}], "agreement": {"margin": 0.7, "all methods": {"on_each_member's_sign": {"agree": 2, "disagree": 0}, "on_each_pair's_order": {"agree": 1, "disagree": 0}}, "DD-r²SCAN against HSE06": {"on_each_member's_sign": {"agree": 2, "disagree": 0}, "on_each_pair's_order": {"agree": 1, "disagree": 0}, "mean_difference": -0.2, "mean_absolute_difference_as_percent_of_the_mean_size": 2.6, "mean_absolute_difference_in_changes_between_members_as_percent_of_their_mean_size": 11.3}, "r²SCAN against HSE06": {"on_each_member's_sign": {"agree": 2, "disagree": 0}, "on_each_pair's_order": {"agree": 1, "disagree": 0}, "mean_difference": -0.15, "mean_absolute_difference_as_percent_of_the_mean_size": 3.0, "mean_absolute_difference_in_changes_between_members_as_percent_of_their_mean_size": 12.7}}}]}